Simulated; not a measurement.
{"series": "Adsorption of the compounds M(NMe2)4 on Ge(100)-(2×1), with one OH and one H on each dimer, and every OH on the same side of the row", "what_changes": "the central atom M", "about": "These values are gathered from the members' own records, and the series may have further members that aren't given here. A pair of members is compared in the methods that have both. The methods disagree on it if two put it in opposite orders, each by more than any stated margin, and it's otherwise too close to tell if one is within that margin. Signs are counted likewise. A percentage is null where the mean size is within the margin. Agreement between methods doesn't show that they're right.", "quantities": [{"quantity": "adsorption energy, in eV", "methods_and_checks": ["Plane-wave PAW DFT, with one adsorbate in a periodic slab's cell. A learned potential proposed the poses, r²SCAN+rVV10 relaxed the best, and the other functionals took its lowest structure, which they relaxed again on metals and left as it was elsewhere, so another form may be lower in them. Each value is for the lowest structure found in which the adsorbate stays whole, counted from the clean slab and the free adsorbate, and is negative for binding. A member that reacted in every start, or in effect in its lowest structure, is missing. Reactions weren't searched for and no barrier was calculated, so a member with no remark on a lower product may be only metastable too. Members can also differ in their cell, as each one's coverage shows, and unlike surfaces in their slab's thickness and in how fully they're ended."], "members": [{"member": "Ti(NMe2)4", "note": "0.8 per nm²; Ti bonded to the surface's O at 2.07 Å; the search also met a lower product of a reaction, at -1.49 eV in r²SCAN+rVV10; its class is unchecked against measurements", "r²SCAN+rVV10": -1.03, "rev-vdW-DF2": -0.86, "RPBE-D3": -0.65, "HSE06-D3": -0.94, "ωB97M-V": -0.98}, {"member": "Zr(NMe2)4", "note": "0.8 per nm²; Zr bonded to the surface's O at 2.40 Å, hydrogen-bonded; the search also met a lower product of a reaction, at -2.68 eV in r²SCAN+rVV10; its class is unchecked against measurements", "r²SCAN+rVV10": -1.35, "rev-vdW-DF2": -1.16, "RPBE-D3": -1.14, "HSE06-D3": -1.35, "ωB97M-V": -1.38}, {"member": "Sn(NMe2)4", "note": "0.8 per nm²; Sn partly bonded to the surface's O at 2.63 Å, hydrogen-bonded; the search also met a lower product of a reaction, at -1.42 eV in r²SCAN+rVV10; its class is unchecked against measurements", "r²SCAN+rVV10": -1.16, "rev-vdW-DF2": -1.0, "RPBE-D3": -0.9, "HSE06-D3": -1.15, "ωB97M-V": -1.1}, {"member": "Hf(NMe2)4", "note": "0.8 per nm²; Hf bonded to the surface's O at 2.36 Å, hydrogen-bonded; the search also met a lower product of a reaction, at -2.71 eV in r²SCAN+rVV10; its class is unchecked against measurements", "r²SCAN+rVV10": -1.31, "rev-vdW-DF2": -1.11, "RPBE-D3": -1.08, "HSE06-D3": -1.31, "ωB97M-V": -1.36}], "agreement": {"margin": 0.05, "all methods": {"on_each_member's_sign": {"agree": 4, "disagree": 0}, "on_each_pair's_order": {"agree": 5, "disagree": 0, "too_close_to_tell": 1}}, "rev-vdW-DF2 against r²SCAN+rVV10": {"on_each_member's_sign": {"agree": 4, "disagree": 0}, "on_each_pair's_order": {"agree": 5, "disagree": 0, "too_close_to_tell": 1}, "mean_difference": 0.18, "mean_absolute_difference_as_percent_of_the_mean_size": 14.8, "mean_absolute_difference_in_changes_between_members_as_percent_of_their_mean_size": 12.6}, "RPBE-D3 against r²SCAN+rVV10": {"on_each_member's_sign": {"agree": 4, "disagree": 0}, "on_each_pair's_order": {"agree": 5, "disagree": 0, "too_close_to_tell": 1}, "mean_difference": 0.27, "mean_absolute_difference_as_percent_of_the_mean_size": 22.3, "mean_absolute_difference_in_changes_between_members_as_percent_of_their_mean_size": 48.6}, "HSE06-D3 against r²SCAN+rVV10": {"on_each_member's_sign": {"agree": 4, "disagree": 0}, "on_each_pair's_order": {"agree": 5, "disagree": 0, "too_close_to_tell": 1}, "mean_difference": 0.025, "mean_absolute_difference_as_percent_of_the_mean_size": 2.1, "mean_absolute_difference_in_changes_between_members_as_percent_of_their_mean_size": 25.2}, "ωB97M-V against r²SCAN+rVV10": {"on_each_member's_sign": {"agree": 4, "disagree": 0}, "on_each_pair's_order": {"agree": 5, "disagree": 0, "too_close_to_tell": 1}, "mean_difference": 0.0075, "mean_absolute_difference_as_percent_of_the_mean_size": 3.9, "mean_absolute_difference_in_changes_between_members_as_percent_of_their_mean_size": 36.9}}}]}